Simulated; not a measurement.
{"series": "Paramagnetic pairs with Cl on a site of C in 4H-SiC, at the charge +2", "what_changes": "its partner (a small v is a vacancy)", "about": "These values are gathered from the members' own records, and the series may have further members that aren't given here. A pair of members is compared in the methods that have both. The methods disagree on it if two put it in opposite orders, each by more than any stated margin, and it's otherwise too close to tell if one is within that margin. Signs are counted likewise. A percentage is null where the mean size is within the margin. Agreement between methods doesn't show that they're right.", "quantities": [{"quantity": "the principal hyperfine coupling of ¹³C, for the shell and along the axis where it's largest in HSE06, in MHz", "methods_and_checks": ["These are calculated by DFT in VASP, in HSE06, a dielectric-dependent PBE0, r²SCAN and PBEsol, all at HSE06's static structure, with no spin–orbit coupling. Even in the hybrids, a small isotropic part can be off by tens of per cent or more for that reason, as each record's tests on radicals show. Each cell has one k-point. For the same spin density a coupling goes as 1/S. Against measured couplings, HSE06's median error in size was 7% for nuclei other than transition-metal guests' own, which passed our check, and 39% for those, which missed it: d³ and d⁵ ions were too small, and the d⁷ and d⁸ ions of Co, Ni and Cu too large."], "members": [{"member": "C_Si, S = 1/2", "note": "on the hexagonal site of Si and the quasi-cubic site of C", "HSE06": 225.0, "DD-PBE0": 205.0, "r²SCAN": 287.0, "PBEsol": 157.0}, {"member": "Si_C, S = 1/2", "note": "on the hexagonal site of C and the quasi-cubic site of C", "HSE06": 27.8, "DD-PBE0": 27.1, "r²SCAN": 27.7, "PBEsol": 24.7}, {"member": "Ti_Si, S = 1/2", "note": "on the quasi-cubic site of C and the quasi-cubic site of Si; the PAW file's error in its metal's a is large", "HSE06": 14.8, "DD-PBE0": 17.2, "r²SCAN": 19.6}, {"member": "V_Si, S = 1", "note": "on the quasi-cubic site of C and the quasi-cubic site of Si", "HSE06": -12.9, "DD-PBE0": -12.2, "r²SCAN": -10.8, "PBEsol": -11.1}, {"member": "v_C, S = 1/2", "note": "on the quasi-cubic site of C and the quasi-cubic site of C", "HSE06": 53.2, "DD-PBE0": 51.7, "r²SCAN": 56.9, "PBEsol": 48.5}, {"member": "v_Si, S = 3/2", "note": "on the hexagonal site of Si and the quasi-cubic site of C; another state is close", "HSE06": 75.6, "DD-PBE0": 72.2, "r²SCAN": 93.8, "PBEsol": 63.5}]}, {"quantity": "the principal hyperfine coupling of ²⁹Si, for the shell and along the axis where it's largest in HSE06, in MHz", "methods_and_checks": ["These are calculated by DFT in VASP, in HSE06, a dielectric-dependent PBE0, r²SCAN and PBEsol, all at HSE06's static structure, with no spin–orbit coupling. Even in the hybrids, a small isotropic part can be off by tens of per cent or more for that reason, as each record's tests on radicals show. Each cell has one k-point. For the same spin density a coupling goes as 1/S. Against measured couplings, HSE06's median error in size was 7% for nuclei other than transition-metal guests' own, which passed our check, and 39% for those, which missed it: d³ and d⁵ ions were too small, and the d⁷ and d⁸ ions of Co, Ni and Cu too large."], "members": [{"member": "C_Si, S = 1/2", "note": "on the hexagonal site of Si and the quasi-cubic site of C", "HSE06": -128.0, "DD-PBE0": -131.0, "r²SCAN": -136.0, "PBEsol": -135.0}, {"member": "Si_C, S = 1/2", "note": "on the hexagonal site of C and the quasi-cubic site of C", "HSE06": -242.0, "DD-PBE0": -226.0, "r²SCAN": -260.0, "PBEsol": -190.0}, {"member": "Ti_Si, S = 1/2", "note": "on the quasi-cubic site of C and the quasi-cubic site of Si; the PAW file's error in its metal's a is large. In PBEsol this coupling differs between the one k-point and a mesh by 17% of the larger.", "HSE06": -21.3, "DD-PBE0": -23.0, "r²SCAN": -21.7, "PBEsol": -27.2}, {"member": "V_Si, S = 1", "note": "on the quasi-cubic site of C and the quasi-cubic site of Si", "HSE06": -18.2, "DD-PBE0": -19.0, "r²SCAN": -18.7, "PBEsol": -21.3}, {"member": "v_C, S = 1/2", "note": "on the quasi-cubic site of C and the quasi-cubic site of C", "HSE06": -312.0, "DD-PBE0": -298.0, "r²SCAN": -325.0, "PBEsol": -271.0}, {"member": "v_Si, S = 3/2", "note": "on the hexagonal site of Si and the quasi-cubic site of C; another state is close", "HSE06": 12.3, "DD-PBE0": 11.3, "r²SCAN": 12.4, "PBEsol": 9.11}], "agreement": {"margin": 1.0, "all methods": {"on_each_member's_sign": {"agree": 6, "disagree": 0}, "on_each_pair's_order": {"agree": 15, "disagree": 0}}, "DD-PBE0 against HSE06": {"on_each_member's_sign": {"agree": 6, "disagree": 0}, "on_each_pair's_order": {"agree": 15, "disagree": 0}, "mean_difference": 3.92, "mean_absolute_difference_as_percent_of_the_mean_size": 5.0, "mean_absolute_difference_in_changes_between_members_as_percent_of_their_mean_size": 5.9}, "r²SCAN against HSE06": {"on_each_member's_sign": {"agree": 6, "disagree": 0}, "on_each_pair's_order": {"agree": 15, "disagree": 0}, "mean_difference": -6.63, "mean_absolute_difference_as_percent_of_the_mean_size": 5.5, "mean_absolute_difference_in_changes_between_members_as_percent_of_their_mean_size": 5.7}, "PBEsol against HSE06": {"on_each_member's_sign": {"agree": 6, "disagree": 0}, "on_each_pair's_order": {"agree": 15, "disagree": 0}, "mean_difference": 12.3, "mean_absolute_difference_as_percent_of_the_mean_size": 15.3, "mean_absolute_difference_in_changes_between_members_as_percent_of_their_mean_size": 18.2}}}]}